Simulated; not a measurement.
{"material": "R-3m AgScO₂(01-12) on P4₂/mnm GeO₂(100)", "family": "junctions of semiconductors and insulators", "design": {"substrate": "GeO2", "film": "AgScO2", "fit": 1}, "method": "One abrupt interface between two stoichiometric slabs in vacuum, at 0 K, with the film strained to the substrate. Indices are on the axes of each space group's standard setting. Each crystal was relaxed beforehand in r²SCAN+rVV10 in VASP. The learned potential PET-MAD ranked its faces and endings, and with D3 chose the arrangement, and but for magnetic metals and some other magnets set the film's thinning and inner displacements and each slab's far face, which DFT holds as they are. r²SCAN+rVV10 in our DFT code (PAW, 480 eV, dipole correction) relaxed up to 6 Å on each side of the interface, and the same atoms of each slab alone, for up to three pairs of endings. The values are those of the pair with the highest work of separation less the cost of its two cuts, which is the potential's less what the bare slabs gain in DFT. Band edges are those of the unstrained bulk crystals in HSE06, plus any spin–orbit shift from r²SCAN in VASP, lined up by the atoms' potentials in each slab's middle, and followed to the interface along any field there.", "check_against_measurements": {"summary": "The valence offsets were compared with published measurements on 103 pairs, whatever face was measured, and the conduction offsets on 40, many of them derived from measured gaps. They were 0.91 and 0.93 eV off (root mean square). Half of the valence offsets were within 0.38 eV, but 19 missed by over 1 eV, and the worst by 3.9 eV. Sorted afterwards, those with a face that is said to be made neutral by a partly filled plane, or with a warning of a field, did no better than predicting no change, and those with a gap of over 6 eV were about 1.2 eV off. The work and the dipole are unchecked. About a fifth of the library was added after this comparison: most of its magnets, ordered alloys and semimetals, every crystal of over 24 atoms, and those with Pr, Nd or a noble gas.", "properties": {"valence offset": {"bar": "missed, with a mean error in a change of 0.92 eV, against a bar of 0.35 and 1.76 for predicting no change", "least_change_taken_as_resolved": "0.95 eV"}, "conduction offset": {"bar": "missed, with a mean error in a change of 0.70 eV, against a bar of 0.35 and 1.42 for predicting no change", "least_change_taken_as_resolved": "0.95 eV"}}}, "known_limit": "Our DFT code often warns that a k-mesh, which is shifted off Γ, lacks the crystal's symmetry. For 107 bulk crystals with that warning, the HSE06 gaps were within 0.1 eV of VASP's. Its effect on the slabs is untested.", "warnings": ["Nothing tests how far the two crystals would react in time, or whether this interface could be grown. Other faces, endings or oxygen contents can give very different values."], "caution": "Some of these results are doubtful; see the notes after them.", "substrate": {"formula": "GeO2", "space_group": "P4_2/mnm", "lattice_lengths_A": [4.4, 4.4, 2.875], "face": "(100)", "cells_in_the_ending": 1, "outer_planes_before_relaxing": "O, Ge at 0.9 Å, O at 1.7 Å, O at 2.2 Å", "on_the_relaxed_bare_face": "each element's outermost atom lies at a depth of 0.0 Å for O and 1.0 Å for Ge", "hse06_gap_eV": 3.75, "r2scan_rvv10_gap_without_spin_orbit_coupling_eV": 2.51, "spin_orbit_coupling_included": true, "bare_ionisation_energy_eV": 9.6, "bare_electron_affinity_eV": 5.85}, "film": {"formula": "AgScO2", "space_group": "R-3m", "lattice_lengths_A": [3.199, 3.199, 18.572], "face": "(01-12)", "cells_in_the_ending": 1, "outer_planes_before_relaxing": "O, AgSc at 0.6 Å, O at 1.2 Å, O at 2.7 Å", "on_the_relaxed_bare_face": "each element's outermost atom lies at a depth of 0.0 Å for O, 0.5 Å for Sc and 0.5 Å for Ag", "note": "The lattice lengths are the unstrained crystal's, and the bare levels the strained film's.", "hse06_gap_eV": 3.52, "r2scan_rvv10_gap_without_spin_orbit_coupling_eV": 2.52, "spin_orbit_coupling_included": true, "bare_ionisation_energy_eV": 6.03, "bare_electron_affinity_eV": 2.51}, "fit": "3 cells of AgScO₂(01-12) on 5 of GeO₂(100), with [20-2-1] along [012], in 63.2 Å² and 204 atoms; the film is strained by +1.8% and +0.2% in the plane and −0.8% along its normal", "values": {"valence_offset_eV": 2.4, "conduction_offset_eV": 2.17, "work_of_separation_J_per_m2": 0.81, "shortest_distance_across_A": 1.79, "interface_dipole_eV": -1.17, "alignment": "staggered (type II), with the lower conduction edge in GeO₂ and the higher valence edge in AgScO₂"}, "standard_errors": {}, "definitions": {"valence_offset_eV": "The film's valence edge less the substrate's.", "conduction_offset_eV": "The film's conduction edge less the substrate's.", "work_of_separation_J_per_m2": "The energy to part the interface into two relaxed slabs, with the film still strained.", "shortest_distance_across_A": "The shortest distance between an atom of the substrate and one of the film.", "interface_dipole_eV": "How far joining raises the film's levels against the substrate's, from where a common vacuum level puts them."}, "search": ["the learned potential PET-MAD, with D3's dispersion, relaxed 32 placings, and has a work of separation of 0.84 J/m² for this one", "GeO₂ ends, before relaxing and in one cell of its face, in O, Ge at 0.9 Å, O at 1.7 Å, O at 2.2 Å", "AgScO₂ ends, before relaxing and in one cell of its face, in O, AgSc at 0.6 Å, O at 1.2 Å, O at 2.7 Å"], "other_endings": [], "bonding": "shortest distance across 1.79 Å (O–Ge, the film's atom first); contacts within 1.17 times their covalent radii and 0.7 Å of both atoms' shortest: O–Ge 1.6 per nm² at 1.79 Å, Sc–O 4.7 per nm² at 2.23–2.56 Å, Ag–O 1.6 per nm² at 2.36 Å", "structure": {"cell_A": [[-5.751, 4.4, 0.0], [-2.875, -8.799, 0.0], [0.0, 0.0, 50.4]], "symbols": "O Ge O O Ge O O Ge O O Ge O O Ge O O Ge O O Ge O O Ge O O Ge O O Ge O O Ge O O Ge O O Ge O O Ge O O Ge O O Ge O O Ge O O Ge O O Ge O O Ge O O Ge O O Ge O O Ge O O Ge O O Ge O O Ge O O Ge O O Ge O O Ge O O Ge O O Ge O O Ge O O Ge O O Ge O O Ge O O Ge O O Ge O O Ge O O Ge O O Ge O O Ag Sc O O Ag Sc O O Ag Sc O O Ag Sc O O Ag Sc O O Ag Sc O O Ag Sc O O Ag Sc O O Ag Sc O O Ag Sc O O Ag Sc O O Ag Sc O O Ag Sc O O Ag Sc O O Ag Sc O O Ag Sc O O Ag Sc O O Ag Sc O O Ag Sc O O Ag Sc O O Ag Sc O", "substrate_atoms": 120, "positions_from_the_learned_potential_A": [[-5.75, -2.8, 7.4], [-4.31, -2.27, 8.37], [-5.75, -1.2, 9.15], [-4.31, -3.48, 9.76], [-5.75, -4.4, 10.57], [-4.31, -0.85, 11.42], [-5.75, -3.05, 11.92], [-4.31, -2.2, 12.78], [-5.75, -1.34, 13.63], [-4.31, -3.54, 14.12], [-5.75, -4.4, 14.98], [-4.31, -0.86, 15.83], [-5.75, -3.06, 16.32], [-4.31, -2.2, 17.18], [-5.75, -1.34, 18.03], [-4.31, -3.54, 18.52], [-5.75, -4.4, 19.38], [-4.31, -0.85, 20.23], [-5.78, -3.06, 20.74], [-4.33, -2.22, 21.55], [-5.74, -1.27, 22.36], [-4.34, -3.37, 23.01], [-5.76, -4.41, 23.66], [-4.3, -0.66, 24.7], [-5.75, 1.6, 7.4], [-4.31, 2.12, 8.37], [-5.75, 3.2, 9.15], [-4.31, 0.92, 9.76], [-5.75, 0.0, 10.57], [-7.19, -5.25, 11.42], [-5.75, 1.34, 11.92], [-4.31, 2.2, 12.78], [-5.75, 3.06, 13.63], [-4.31, 0.86, 14.12], [-5.75, -0.0, 14.98], [-7.19, -5.26, 15.83], [-5.75, 1.34, 16.32], [-4.31, 2.2, 17.18], [-5.75, 3.06, 18.03], [-4.31, 0.86, 18.52], [-5.75, -0.0, 19.38], [-7.19, -5.26, 20.24], [-5.75, 1.32, 20.76], [-4.3, 2.19, 21.55], [-5.75, 3.1, 22.42], [-4.3, 1.0, 23.01], [-5.74, -0.1, 23.74], [-7.23, -4.9, 24.76], [-2.88, -2.8, 7.4], [-1.44, -2.27, 8.37], [-2.88, -1.2, 9.15], [-1.44, -3.48, 9.76], [-2.88, -4.4, 10.57], [-1.44, -0.85, 11.42], [-2.88, -3.05, 11.92], [-1.44, -2.2, 12.78], [-2.88, -1.34, 13.63], [-1.44, -3.54, 14.12], [-2.88, -4.4, 14.98], [-1.44, -0.86, 15.83], [-2.88, -3.06, 16.32], [-1.44, -2.2, 17.18], [-2.88, -1.34, 18.03], [-1.44, -3.54, 18.52], [-2.88, -4.4, 19.38], [-1.43, -0.86, 20.25], [-2.87, -3.07, 20.76], [-1.44, -2.22, 21.58], [-2.86, -1.31, 22.39], [-1.4, -3.41, 23.08], [-2.85, -4.31, 24.04], [-1.48, -0.63, 24.76], [-2.88, 1.6, 7.4], [-4.31, -6.67, 8.37], [-5.75, -5.6, 9.15], [-1.44, 0.92, 9.76], [-2.88, 0.0, 10.57], [-4.31, -5.25, 11.42], [-2.88, 1.34, 11.92], [-4.31, -6.6, 12.78], [-5.75, -5.74, 13.63], [-1.44, 0.86, 14.12], [-2.88, -0.0, 14.98], [-4.31, -5.26, 15.83], [-2.88, 1.34, 16.32], [-4.31, -6.6, 17.18], [-5.75, -5.74, 18.03], [-1.44, 0.86, 18.52], [-2.88, -0.0, 19.38], [-4.31, -5.24, 20.24], [-2.85, 1.34, 20.76], [-4.28, -6.55, 21.6], [-5.77, -5.7, 22.4], [-1.45, 1.0, 23.06], [-2.89, -0.09, 23.72], [-4.45, -5.01, 24.72], [-2.88, -7.2, 7.4], [-7.19, -2.27, 8.37], [-2.88, -5.6, 9.15], [-7.19, -3.48, 9.76], [-2.88, -8.8, 10.57], [-7.19, -0.85, 11.42], [-2.88, -7.45, 11.92], [-7.19, -2.2, 12.78], [-2.88, -5.74, 13.63], [-7.19, -3.54, 14.12], [0.0, 0.0, 14.98], [-7.19, -0.86, 15.83], [-2.88, -7.46, 16.32], [-7.19, -2.2, 17.18], [-2.88, -5.74, 18.03], [-7.19, -3.54, 18.52], [0.0, 0.0, 19.38], [-7.19, -0.84, 20.23], [-2.88, -7.45, 20.76], [-7.22, -2.14, 21.59], [-2.89, -5.65, 22.47], [-7.21, -3.41, 22.97], [-0.03, -0.06, 23.73], [-7.09, -0.88, 24.65], [-2.96, -3.19, 43.0], [-3.83, -1.39, 42.47], [-3.91, -4.88, 42.46], [-1.83, -5.4, 42.07], [-3.99, -4.73, 40.44], [-4.85, -2.92, 39.9], [-1.96, -5.16, 39.98], [-5.72, -1.12, 39.4], [-2.16, -4.76, 37.91], [-3.03, -2.96, 37.34], [-5.91, -0.76, 37.34], [-3.91, -1.15, 36.76], [-3.24, -6.22, 35.27], [-4.12, -4.41, 34.7], [-4.12, -0.75, 34.7], [-4.99, -2.61, 34.13], [-7.2, -1.8, 32.64], [-2.33, -4.4, 32.07], [-5.2, -2.2, 32.07], [-3.2, -2.59, 31.5], [-5.43, -1.82, 30.02], [-3.35, -5.85, 29.47], [-3.39, -2.19, 29.41], [-4.2, -4.04, 28.9], [-6.41, -3.37, 27.33], [-7.13, -1.37, 26.88], [-4.48, -3.82, 26.85], [-2.8, -3.36, 25.57], [-5.84, 2.68, 43.0], [-0.95, 0.08, 42.47], [-6.79, 0.99, 42.46], [-4.71, 0.46, 42.07], [-1.11, -3.27, 40.44], [-1.98, -1.46, 39.9], [-4.83, 0.7, 39.98], [-2.84, 0.35, 39.4], [-5.03, 1.1, 37.91], [-5.91, 2.91, 37.34], [-3.03, 0.71, 37.34], [-1.03, 0.31, 36.76], [-6.12, -0.35, 35.27], [-1.24, -2.95, 34.7], [-1.24, 0.72, 34.7], [-2.12, -1.14, 34.13], [-4.33, -0.34, 32.64], [-5.2, 1.47, 32.07], [-2.33, -0.73, 32.07], [-6.08, 3.27, 31.5], [-2.51, -0.36, 30.04], [-6.3, 0.01, 29.41], [-0.52, -0.77, 29.44], [-1.42, -2.59, 28.78], [-3.63, -1.82, 27.45], [-4.55, 0.02, 27.07], [-1.61, -2.04, 26.68], [-5.48, 1.72, 26.35], [-5.84, -4.65, 43.0], [-6.7, -2.85, 42.47], [-3.91, 2.45, 42.46], [-4.71, -6.87, 42.07], [-3.99, 2.6, 40.44], [-7.73, -4.39, 39.9], [-4.83, -6.63, 39.98], [-2.84, -6.98, 39.4], [-5.03, -6.23, 37.91], [-5.91, -4.43, 37.34], [-3.03, -6.63, 37.34], [-6.78, -2.62, 36.76], [-3.24, 1.12, 35.27], [-4.12, 2.92, 34.7], [-6.99, -2.21, 34.7], [-7.87, -4.07, 34.13], [-4.33, -7.67, 32.64], [-5.2, -5.87, 32.07], [-8.08, -3.66, 32.07], [-6.08, -4.06, 31.5], [-2.52, -7.68, 30.02], [-3.4, 1.45, 29.53], [-6.28, -3.68, 29.41], [-4.3, 3.25, 29.02], [-0.59, -0.38, 27.41], [-4.35, -7.38, 27.16], [-7.25, -5.43, 26.9], [-5.3, -5.66, 26.96]], "relaxed_positions_A": [[-5.75, -2.8, 7.4], [-4.31, -2.27, 8.37], [-5.75, -1.2, 9.15], [-4.31, -3.48, 9.76], [-5.75, -4.4, 10.57], [-4.31, -0.85, 11.42], [-5.75, -3.05, 11.92], [-4.31, -2.2, 12.78], [-5.75, -1.34, 13.63], [-4.31, -3.54, 14.12], [-5.75, -4.4, 14.98], [-4.31, -0.86, 15.83], [-5.75, -3.06, 16.32], [-4.31, -2.2, 17.18], [-5.75, -1.34, 18.03], [-4.31, -3.54, 18.52], [-5.75, -4.4, 19.38], [-4.31, -0.86, 20.22], [-5.77, -3.06, 20.73], [-4.33, -2.22, 21.56], [-5.74, -1.26, 22.34], [-4.34, -3.38, 23.01], [-5.75, -4.44, 23.66], [-4.29, -0.7, 24.68], [-5.75, 1.6, 7.4], [-4.31, 2.12, 8.37], [-5.75, 3.2, 9.15], [-4.31, 0.92, 9.76], [-5.75, 0.0, 10.57], [-7.19, -5.25, 11.42], [-5.75, 1.34, 11.92], [-4.31, 2.2, 12.78], [-5.75, 3.06, 13.63], [-4.31, 0.86, 14.12], [-5.75, 0.0, 14.98], [-7.19, -5.26, 15.83], [-5.75, 1.34, 16.32], [-4.31, 2.2, 17.18], [-5.75, 3.06, 18.03], [-4.31, 0.86, 18.52], [-5.75, 0.0, 19.38], [-7.19, -5.27, 20.22], [-5.75, 1.32, 20.75], [-4.3, 2.18, 21.55], [-5.75, 3.09, 22.4], [-4.29, 0.99, 22.99], [-5.74, -0.1, 23.76], [-7.21, -4.92, 24.74], [-2.88, -2.8, 7.4], [-1.44, -2.27, 8.37], [-2.88, -1.2, 9.15], [-1.44, -3.48, 9.76], [-2.88, -4.4, 10.57], [-1.44, -0.85, 11.42], [-2.88, -3.05, 11.92], [-1.44, -2.2, 12.78], [-2.88, -1.34, 13.63], [-1.44, -3.54, 14.12], [-2.88, -4.4, 14.98], [-1.44, -0.86, 15.83], [-2.88, -3.06, 16.32], [-1.44, -2.2, 17.18], [-2.88, -1.34, 18.03], [-1.44, -3.54, 18.52], [-2.88, -4.4, 19.38], [-1.43, -0.87, 20.22], [-2.87, -3.08, 20.74], [-1.44, -2.23, 21.59], [-2.86, -1.31, 22.37], [-1.39, -3.42, 23.06], [-2.84, -4.32, 24.06], [-1.47, -0.67, 24.73], [-2.88, 1.6, 7.4], [-4.31, -6.67, 8.37], [-5.75, -5.6, 9.15], [-1.44, 0.92, 9.76], [-2.88, 0.0, 10.57], [-4.31, -5.25, 11.42], [-2.88, 1.34, 11.92], [-4.31, -6.6, 12.78], [-5.75, -5.74, 13.63], [-1.44, 0.86, 14.12], [-2.88, 0.0, 14.98], [-4.31, -5.26, 15.83], [-2.88, 1.34, 16.32], [-4.31, -6.6, 17.18], [-5.75, -5.74, 18.03], [-1.44, 0.86, 18.52], [-2.88, 0.0, 19.38], [-4.32, -5.25, 20.22], [-2.85, 1.33, 20.74], [-4.28, -6.56, 21.6], [-5.77, -5.7, 22.37], [-1.44, 0.98, 23.03], [-2.89, -0.1, 23.72], [-4.42, -5.07, 24.65], [-2.88, -7.2, 7.4], [-7.19, -2.27, 8.37], [-2.88, -5.6, 9.15], [-7.19, -3.48, 9.76], [-2.88, -8.8, 10.57], [-7.19, -0.85, 11.42], [-2.88, -7.45, 11.92], [-7.19, -2.2, 12.78], [-2.88, -5.74, 13.63], [-7.19, -3.54, 14.12], [0.0, 0.0, 14.98], [-7.19, -0.86, 15.83], [-2.88, -7.46, 16.32], [-7.19, -2.2, 17.18], [-2.88, -5.74, 18.03], [-7.19, -3.54, 18.52], [0.0, 0.0, 19.38], [-7.19, -0.85, 20.21], [-2.88, -7.45, 20.74], [-7.22, -2.14, 21.59], [-2.88, -5.65, 22.43], [-7.21, -3.43, 22.95], [-0.03, -0.07, 23.72], [-7.09, -0.89, 24.65], [-2.98, -3.18, 42.99], [-3.84, -1.38, 42.46], [-3.93, -4.87, 42.45], [-1.85, -5.4, 42.06], [-4.0, -4.73, 40.44], [-4.87, -2.92, 39.89], [-1.97, -5.16, 39.97], [-5.73, -1.11, 39.39], [-2.17, -4.76, 37.9], [-3.05, -2.96, 37.33], [-5.92, -0.75, 37.33], [-3.92, -1.15, 36.76], [-3.26, -6.21, 35.27], [-4.13, -4.41, 34.69], [-4.13, -0.74, 34.7], [-5.01, -2.6, 34.12], [-7.22, -1.8, 32.63], [-2.34, -4.39, 32.06], [-5.22, -2.19, 32.06], [-3.22, -2.59, 31.49], [-5.45, -1.8, 30.0], [-3.35, -5.84, 29.45], [-3.42, -2.17, 29.42], [-4.23, -4.03, 28.89], [-6.43, -3.38, 27.3], [-7.25, -1.36, 26.96], [-4.49, -3.79, 26.87], [-2.82, -3.34, 25.55], [-5.86, 2.69, 42.99], [-0.97, 0.08, 42.46], [-6.81, 0.99, 42.45], [-4.72, 0.47, 42.06], [-1.13, -3.26, 40.44], [-1.99, -1.45, 39.89], [-4.85, 0.71, 39.97], [-2.86, 0.36, 39.39], [-5.05, 1.11, 37.9], [-5.92, 2.91, 37.33], [-3.05, 0.71, 37.33], [-1.05, 0.32, 36.76], [-6.13, -0.35, 35.27], [-1.26, -2.94, 34.69], [-1.26, 0.73, 34.7], [-2.13, -1.14, 34.12], [-4.34, -0.33, 32.63], [-5.22, 1.47, 32.06], [-2.34, -0.73, 32.06], [-6.09, 3.28, 31.49], [-2.52, -0.35, 30.01], [-6.34, 0.01, 29.42], [-0.53, -0.76, 29.44], [-1.43, -2.58, 28.77], [-3.64, -1.82, 27.44], [-4.59, 0.01, 27.08], [-1.62, -2.04, 26.7], [-5.5, 1.71, 26.29], [-5.86, -4.65, 42.99], [-6.72, -2.85, 42.46], [-3.93, 2.46, 42.45], [-4.72, -6.86, 42.06], [-4.0, 2.6, 40.44], [-7.74, -4.39, 39.89], [-4.85, -6.62, 39.97], [-2.86, -6.98, 39.39], [-5.05, -6.23, 37.9], [-5.92, -4.42, 37.33], [-3.05, -6.62, 37.33], [-6.8, -2.62, 36.76], [-3.26, 1.12, 35.27], [-4.13, 2.92, 34.69], [-7.01, -2.21, 34.7], [-7.88, -4.07, 34.12], [-4.34, -7.66, 32.63], [-5.22, -5.86, 32.06], [-8.09, -3.66, 32.06], [-6.09, -4.05, 31.49], [-2.53, -7.68, 29.99], [-3.41, 1.46, 29.52], [-6.29, -3.67, 29.42], [-4.3, 3.25, 29.0], [-0.6, -0.38, 27.38], [-4.32, -7.37, 27.09], [-7.25, -5.44, 26.91], [-5.29, -5.65, 26.93]], "largest_force_eV_per_A": 0.232}, "notes_on_the_results": {"warnings": ["The crystals have begun to react or mix, and the values include that. These atoms have lost at least half of their shortest bonds to their own crystal, and are bonded to the other: 1 Ag of AgScO₂ (from O to O)."]}, "run_times": ["structure search with the learned potential PET-MAD and D3 (204 atoms): 647 s on 16 vCPUs (AMD EPYC).", "r²SCAN+rVV10 potentials and edges of a bulk crystal in our DFT code, 2 runs (4 to 6 atoms): 4 to 5 s each on 16 vCPUs (AMD EPYC).", "HSE06 band edges of a bulk crystal in our DFT code, 2 runs (4 to 6 atoms): 5 to 9 s each on 16 vCPUs (AMD EPYC).", "r²SCAN+rVV10 relaxation of a slab in our DFT code, 3 runs (84 to 204 atoms): 43 to 1,116 s each on 16 vCPUs (AMD EPYC, Intel Xeon).", "r²SCAN+rVV10 single point of a slab in our DFT code (204 atoms): 417 s on 60 vCPUs (Intel Xeon).", "r²SCAN+rVV10 single point of a slab in our DFT code, 2 runs (84 to 120 atoms): 78 to 80 s each on 16 vCPUs (AMD EPYC)."]}